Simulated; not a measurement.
{"property": "nucleation of a metal on a surface: a small cluster, flat against heaped", "metal": "Ir", "atoms": 4, "substrate": "α-cristobalite SiO₂(101) with 4.9 Cl per nm²", "series": ["Ir clusters on α-cristobalite SiO₂(101) with 4.9 Cl per nm², by the number of atoms", "Clusters of 4 atoms on α-cristobalite SiO₂(101) with 4.9 Cl per nm², by the metal", "Clusters of 4 Ir atoms, by the substrate"], "slab": "The slab was cut from the bulk crystal, with two sheets of tetrahedra. Its lowest layers are held at the bulk's places, and their cut bonds are capped with H. Its top was annealed with the learned potential PET-MAD-S 1.6, and r²SCAN+rVV10 then chose among several forms. Its cell has 104 atoms.", "method": "Plane-wave PAW DFT, with a dipole correction, a 2×2 k-mesh and 0.03 eV of Gaussian smearing, from which the energies are extrapolated to none. r²SCAN+rVV10 (cutoff 570 eV) chose the structures. PBEsol (510 eV) and rev-vdW-DF2 (510 eV) relaxed those again wherever they give a value, with no wider search. All are on r²SCAN+rVV10's lattice. HSE06+D3(BJ) (510 eV) gives single points on r²SCAN+rVV10's structures. In the DFT code each final energy had a search for lower electronic states with collinear spins, which doesn't try every magnetic order. There is no spin–orbit, zero-point or thermal term, and no vibrations were calculated. The free atom is in each method's lowest state, which needn't be the real atom's.", "search": "The learned potentials PET-MAD-S v1.6.0 and PET-OMat-S v1.0.0 (with D3) and a third one relaxed 510 random, grown and altered starts, and any that split or came within 4.3 Å of its periodic image was dropped. r²SCAN+rVV10 at 450 eV on a 1×1 k-mesh shifted off Γ began to relax 22 of their low structures, and went on with 13, of which 3 had the full settings. A potential also chose some of the relaxations' steps, but every structure here ends on DFT's own forces (at most 0.06 eV/Å, or 0.08 in the other relaxed methods).", "definitions": "A cluster is heaped if an atom sits on top of others, or stands over 1.2 Å above one and clearly further from the slab, so an upright one counts. Any other is called flat, and can be tilted, puckered or even three-dimensional. Either may be a saddle. One under which a bond of the slab has parted counts apart, as reacted. Reactions, alloying and defects weren't searched for. But for their difference, the energies are of the lower of flat and heaped, and a positive binding is a gain.", "known_errors": "This method missed our own marks against measurements. In r²SCAN+rVV10, dimers' binding on metals had a median error of 47% (0.09 eV; always guessing the measured median gives 34%), too strong in 6 of 14, with the right sign in 10 of 11 changes over 0.1 eV. Lone atoms' binding, nearly all on metals, had a median error of 26% (0.53 eV; always guessing the measured median gives 15%), too strong in 21 of 26, with the right sign in 48 of 62 changes over 0.1 eV. Whether the flat cluster of six is the lower gave the observed wetting in 50 of 59 pairs, and wrongly said 'wets' in 9 and 'does not wet' in 0, while guessing that metals alone are wetted gets 50. No nitride, silica or passivated face was among these. A search of twice the effort from another seed, on 25 random pairs of this sort, ended over 0.1 eV lower for 8 of 129 structures and as much higher for 1 (by at most 1.2 eV, or 11% of that one's binding against free atoms). It found 6 forms that the first hadn't, and missed 3. With a denser mesh (and a metal one layer thicker) or a wider sheet, the binding per atom of 12 clusters of four against free atoms moved by at most 0.09 eV (2%). Heaped less flat moved by at most 0.11 eV (10% of its mean size), but for one case whose new search missed the lowest heap, by 2.0 eV.", "doubts": ["Some of these results are doubtful; see the notes after them."], "energies_eV": {"binding per atom, against lone adatoms": {"r²SCAN+rVV10": 2.13, "PBEsol": 2.17, "rev-vdW-DF2": 2.28, "HSE06+D3(BJ)": 1.7}, "binding of the last atom, against a lone adatom": {"r²SCAN+rVV10": 3.42, "rev-vdW-DF2": 3.83}, "energy per atom over the bulk metal": {"r²SCAN+rVV10": 3.85, "PBEsol": 3.91, "rev-vdW-DF2": 3.66}, "binding per atom, against free atoms": {"r²SCAN+rVV10": 3.73, "PBEsol": 4.47, "rev-vdW-DF2": 4.05, "HSE06+D3(BJ)": 3.25}, "binding against two clusters, of 2 and 2 atoms": {"r²SCAN+rVV10": 4.0, "HSE06+D3(BJ)": 3.43}}, "agreement_on_the_sign": {"binding per atom, against lone adatoms": "all 4 methods agree"}, "changes_of_form": ["In PBEsol the flat cluster reacted with the surface.", "In rev-vdW-DF2 the flat cluster reacted with the surface.", "Of the flat structures that r²SCAN+rVV10 followed, 7 reacted with the surface. So the one that is given may be barely stable, or a saddle.", "Of the heaped structures that r²SCAN+rVV10 followed, 2 became flat and 3 reacted with the surface. So the one that is given may be barely stable, or a saddle."], "reacted_over_the_lowest_intact_in_r²SCAN+rVV10_eV": -4.23, "structures_in_r²SCAN+rVV10": {"surface_cell_ang": [[12.86, 0.0], [-2.05, 12.69]], "flat": {"shape": "planar", "raised_atoms": 0, "distances_between_neighbours_ang": [2.25, 2.31, 2.39, 2.47], "each_atom's_nearest_in_the_slab_ang": ["Cl 2.61", "O 3.23", "Cl 2.49", "Cl 2.48"], "heights_over_the_clean_slab's_highest_atom_but_H_ang": [0.77, 1.08, 0.6, 0.38], "largest_move_of_a_slab_atom_but_H_ang": 0.45, "bader_charge_e": -0.08, "atoms'_Hirshfeld_moments_muB": [1.4, 0.4, 1.4, -1.1], "moment_of_the_cell_muB": 2.0, "highest_filled_and_lowest_empty_level_on_the_mesh_from_the_vacuum_eV": [-4.95, -4.19], "binding_within_the_cluster_lifted_off_and_frozen_eV": 11.95, "binding_of_that_frozen_cluster_to_the_slab_eV": 1.54, "distance_to_its_periodic_image_ang": 8.7, "atoms_from_its_middle_ang": ["Ir -0.02 -1.93 0.07", "Ir -0.17 0.52 0.37", "Ir 1.87 -0.63 -0.11", "Ir -1.68 2.04 -0.33"], "nearest_slab_atoms_ang": ["Cl -0.65 4.13 -1.16", "Cl 3.51 0.90 -1.21", "Cl -2.50 -2.09 -0.74", "Si -0.58 3.29 -3.06", "O -0.79 -0.40 -2.66", "Si 3.21 0.14 -3.11"]}, "heaped": {"shape": "planar", "raised_atoms": 2, "distances_between_neighbours_ang": [2.28, 2.29, 2.31, 2.33, 3.24, 3.27], "each_atom's_nearest_in_the_slab_ang": ["Cl 2.36", "Cl 2.49", "Cl 3.90", "Cl 3.47"], "heights_over_the_clean_slab's_highest_atom_but_H_ang": [0.7, 0.75, 2.38, 2.45], "largest_move_of_a_slab_atom_but_H_ang": 0.24, "bader_charge_e": -0.06, "atoms'_Hirshfeld_moments_muB": [-0.3, 0.2, 0.8, 1.3], "moment_of_the_cell_muB": 2.0, "highest_filled_and_lowest_empty_level_on_the_mesh_from_the_vacuum_eV": [-4.46, -3.83], "binding_within_the_cluster_lifted_off_and_frozen_eV": 13.53, "binding_of_that_frozen_cluster_to_the_slab_eV": 1.38, "distance_to_its_periodic_image_ang": 10.4, "atoms_from_its_middle_ang": ["Ir 0.89 1.08 -0.87", "Ir -1.34 0.41 -0.82", "Ir 1.33 -0.44 0.81", "Ir -0.88 -1.05 0.88"], "nearest_slab_atoms_ang": ["Cl 1.77 2.92 -2.06", "Cl -3.73 0.32 -1.50", "O -2.04 1.72 -3.43", "Si -3.37 0.81 -3.47"]}, "reacted": {"shape": "three-dimensional", "distances_between_neighbours_ang": [2.36, 2.39, 2.45, 2.51, 2.53], "each_atom's_nearest_in_the_slab_ang": ["Cl 2.21, Si 2.29", "Cl 2.47, O 2.74", "Cl 2.22, Si 2.26", "O 2.37, Cl 2.51, Si 2.62"], "heights_over_the_clean_slab's_highest_atom_but_H_ang": [0.05, -0.27, 0.4, -0.69], "slab_bonds_parted": {"Cl–Si": 2}, "largest_move_of_a_slab_atom_but_H_ang": 2.74, "bader_charge_e": -0.44, "atoms'_Hirshfeld_moments_muB": [0.5, 0.6, 0.4, 0.3], "moment_of_the_cell_muB": 2.0, "highest_filled_and_lowest_empty_level_on_the_mesh_from_the_vacuum_eV": [-5.62, -4.91], "distance_to_its_periodic_image_ang": 9.2, "atoms_from_its_middle_ang": ["Ir -1.88 -0.60 0.18", "Ir -0.41 1.22 -0.15", "Ir 1.84 0.50 0.53", "Ir 0.46 -1.12 -0.56"], "nearest_slab_atoms_ang": ["Cl -3.78 -1.21 1.13", "Cl 3.67 0.69 1.77", "Si 2.24 1.04 -1.63", "Si -1.63 -0.70 -2.09", "O -0.70 -2.08 -2.40", "Cl -1.64 3.35 0.07", "Cl 1.90 -3.18 -0.38", "O 1.08 2.01 -2.31", "O 2.46 -0.14 -2.76", "Si -0.24 1.81 -3.23", "O -1.03 0.41 -3.16", "O 3.60 1.95 -1.69", "O -3.07 -1.10 -2.78", "O -1.28 3.02 -2.89"]}}, "states_in_HSE06+D3(BJ)": {"flat": {"moment_of_the_cell_muB": 2.0, "highest_filled_and_lowest_empty_level_on_the_mesh_from_the_vacuum_eV": [-5.19, -3.65]}, "heaped": {"moment_of_the_cell_muB": 2.0, "highest_filled_and_lowest_empty_level_on_the_mesh_from_the_vacuum_eV": [-4.93, -3.48]}, "clean slab": {"band_edges_from_the_vacuum_on_a_2x2_mesh_through_Gamma_eV": [-9.26, -1.52]}}, "lone_adatom": {"binding_against_the_free_atom_eV": {"r²SCAN+rVV10": 1.6, "PBEsol": 2.3, "rev-vdW-DF2": 1.76, "HSE06+D3(BJ)": 1.55}, "in_r²SCAN+rVV10": {"each_atom's_nearest_in_the_slab_ang": ["Cl 2.26, Cl 2.27"], "heights_over_the_clean_slab's_highest_atom_but_H_ang": [-0.14], "largest_move_of_a_slab_atom_but_H_ang": 0.53, "bader_charge_e": -0.03, "atoms'_Hirshfeld_moments_muB": [1.0], "moment_of_the_cell_muB": 1.0, "highest_filled_and_lowest_empty_level_on_the_mesh_from_the_vacuum_eV": [-4.81, -3.51]}}, "free_atom's_unpaired_electrons": {"r²SCAN+rVV10": 3.0, "PBEsol": 3.0, "rev-vdW-DF2": 3.0, "HSE06+D3(BJ)": 3.0}, "bulk_metal_cohesive_energy_eV": {"r²SCAN+rVV10": 7.58, "PBEsol": 8.38, "rev-vdW-DF2": 7.71}, "clean_slab_in_r²SCAN+rVV10": {"band_edges_from_the_vacuum_on_a_2x2_mesh_through_Gamma_eV": [-8.56, -1.8]}, "other_runs": "Those of the lone adatom, the clean slab and the other references are in this pair's record of two atoms, and each smaller cluster's in its own.", "notes_on_the_results": {"doubts": ["The lowest cluster of 2 lies at another depth than this size's, by over 1.5 Å. So a binding that counts from such a one includes a change of place, and can be large and of either sign.", "With 4 Ir, a flat structure that was about 0.9 eV lower on the rough settings didn't keep that form as it was relaxed further. So the flat one that is left lies high, and the energies that would rest on it are left out.", "With 1, 2, 3 and 4 Ir a reacted structure lies lower in r²SCAN+rVV10, so the intact ones that the energies use are only metastable."]}, "run_times": ["relaxations with a learned potential, and not DFT, 5 runs (108 atoms): 1 to 18 s each on one shared H100.", "search for a cluster's structures on the learned potential PET-MAD-S v1.6.0 (108 atoms): 900 s on 8 vCPUs (AMD EPYC).", "search for a cluster's structures on the learned potential PET-OMat-S v1.0.0 (108 atoms): 979 s on 8 vCPUs (AMD EPYC).", "r²SCAN+rVV10 points of a first look at a cluster, in the DFT code, 8 runs (108 atoms): 177 to 812 s each on 8 vCPUs (AMD EPYC, AMD EPYC 9755, Intel Xeon).", "r²SCAN+rVV10 points of a first look at a cluster (first steps chosen on PET-MAD-S v1.6.0, corrected to them), in the DFT code, 6 runs (108 atoms): 387 to 717 s each on 8 vCPUs (AMD EPYC 9755, Intel Xeon).", "r²SCAN+rVV10 points of a first look at a cluster (first steps chosen on PET-OMat-S v1.0.0, corrected to them), in the DFT code, 8 runs (108 atoms): 202 to 1,237 s each on 8 vCPUs (AMD EPYC, Intel Xeon).", "r²SCAN+rVV10 points that relax a cluster (first steps chosen on PET-MAD-S v1.6.0, corrected to them), in the DFT code, 3 runs (108 atoms): 916 to 3,400 s each on 8 vCPUs (AMD EPYC, Intel Xeon).", "r²SCAN+rVV10 points that relax a cluster (first steps chosen on PET-OMat-S v1.0.0, corrected to them), in the DFT code, 6 runs (108 atoms): 399 to 1,425 s each on 8 vCPUs (AMD EPYC 9755, Intel Xeon).", "r²SCAN+rVV10 points that relax a cluster, in the DFT code, 4 runs (108 atoms): 663 to 2,440 s each on 8 vCPUs (AMD EPYC 9755, Intel Xeon).", "r²SCAN+rVV10 points that relax a cluster, with the search for lower states, in the DFT code, 2 runs (108 atoms): 870 to 3,468 s each on 16 vCPUs (AMD EPYC 9755, Intel Xeon).", "r²SCAN+rVV10 points that relax a cluster, with the search for lower states (first steps chosen on PET-OMat-S v1.0.0, corrected to them), in the DFT code (108 atoms): 4,764 s on 16 vCPUs (Intel Xeon Platinum 8175M).", "PBEsol points that relax a cluster, with the search for lower states, in the DFT code, 3 runs (108 atoms): 998 to 2,827 s each on 16 vCPUs (Intel Xeon).", "rev-vdW-DF2 points that relax a cluster, with the search for lower states, in the DFT code, 3 runs (108 atoms): 482 to 1,099 s each on 16 vCPUs (AMD EPYC, Intel Xeon, Intel Xeon 6975P-C).", "HSE06+D3(BJ) single point of a cluster on its slab, with the search for lower states, in the DFT code, 2 runs (108 atoms): 231 to 252 s each on one H100.", "r²SCAN+rVV10 single points of a cluster lifted off its slab, with the search for lower states, in the DFT code, 2 runs (4 atoms): 363 to 503 s each on 8 vCPUs (AMD EPYC, Intel Xeon)."]}